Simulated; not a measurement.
{"property": "nucleation of a metal on a surface: a small cluster, flat against heaped", "metal": "Ta", "atoms": 4, "substrate": "bare θ-TaN(0001), ending in Ta", "series": ["Ta clusters on bare θ-TaN(0001), ending in Ta, by the number of atoms", "Clusters of 4 atoms on bare θ-TaN(0001), ending in Ta, by the metal", "Clusters of 4 Ta atoms, by the substrate"], "slab": "The slab was cut from the bulk crystal, with 7 atomic layers, and Ta outermost on both sides. The lowest 3 are held at the bulk's places. Its cell has 84 atoms. θ-TaN has the structure of WC, and isn't the usual hexagonal phase, ε. Barrier films are mostly cubic or amorphous.", "method": "Plane-wave PAW DFT, with a dipole correction, a 3×3 k-mesh and 0.15 eV of Gaussian smearing, from which the energies are extrapolated to none. PBEsol (cutoff 510 eV) chose the structures. r²SCAN+rVV10 (510 eV) and RPBE (510 eV) relaxed those again wherever they give a value, with no wider search. All are on r²SCAN+rVV10's lattice. In the DFT code each final energy had a search for lower electronic states with collinear spins, which doesn't try every magnetic order. There is no spin–orbit, zero-point or thermal term, and no vibrations were calculated. The free atom is in each method's lowest state, which needn't be the real atom's.", "search": "The learned potentials PET-MAD-S v1.6.0 and PET-OMat-S v1.0.0 (with D3) and a third one relaxed 450 random, grown and altered starts, and any that split or came within 4.3 Å of its periodic image was dropped. PBEsol at 450 eV on a 2×2 k-mesh shifted off Γ began to relax 15 of their low structures, and went on with 3, of which 2 had the full settings. A potential also chose some of the relaxations' steps, but every structure here ends on DFT's own forces (at most 0.06 eV/Å, or 0.08 in the other relaxed methods).", "definitions": "A cluster is heaped if an atom sits on top of others, or stands over 1.2 Å above one and clearly further from the slab, so an upright one counts. Any other is called flat, and can be tilted, puckered or even three-dimensional. Either may be a saddle. One under which a bond of the slab has parted counts apart, as reacted. Reactions, alloying and defects weren't searched for. But for their difference, the energies are of the lower of flat and heaped, and a positive binding is a gain.", "known_errors": "This method missed our own marks against measurements. In r²SCAN+rVV10, dimers' binding on metals had a median error of 47% (0.09 eV; always guessing the measured median gives 34%), too strong in 6 of 14, with the right sign in 10 of 11 changes over 0.1 eV. Lone atoms' binding, nearly all on metals, had a median error of 26% (0.53 eV; always guessing the measured median gives 15%), too strong in 21 of 26, with the right sign in 48 of 62 changes over 0.1 eV. Whether the flat cluster of six is the lower gave the observed wetting in 50 of 59 pairs, and wrongly said 'wets' in 9 and 'does not wet' in 0, while guessing that metals alone are wetted gets 50. No nitride, silica or passivated face was among these. A search of twice the effort from another seed, on 25 random pairs of this sort, ended over 0.1 eV lower for 8 of 129 structures and as much higher for 1 (by at most 1.2 eV, or 11% of that one's binding against free atoms). It found 6 forms that the first hadn't, and missed 3. With a denser mesh (and a metal one layer thicker) or a wider sheet, the binding per atom of 12 clusters of four against free atoms moved by at most 0.09 eV (2%). Heaped less flat moved by at most 0.11 eV (10% of its mean size), but for one case whose new search missed the lowest heap, by 2.0 eV.", "doubts": ["Some of these results are doubtful; see the notes after them."], "energies_eV": {"heaped less flat, for the whole cluster (positive if flat is lower)": {"PBEsol": 1.58, "r²SCAN+rVV10": 1.71, "RPBE": 1.44}, "binding per atom, against lone adatoms": {"PBEsol": 0.83, "r²SCAN+rVV10": 0.54, "RPBE": 0.65}, "binding of the last atom, against a lone adatom": {"PBEsol": 1.1, "r²SCAN+rVV10": 0.84, "RPBE": 0.85}, "energy per atom over the bulk metal": {"PBEsol": 0.75, "r²SCAN+rVV10": 0.72, "RPBE": 0.65}, "binding per atom, against free atoms": {"PBEsol": 8.18, "r²SCAN+rVV10": 7.59, "RPBE": 6.83}, "binding against two clusters, of 2 and 2 atoms": {"PBEsol": 1.0, "r²SCAN+rVV10": 0.84, "RPBE": 0.85}}, "agreement_on_the_sign": {"heaped less flat, for the whole cluster (positive if flat is lower)": "all 3 methods agree", "binding per atom, against lone adatoms": "all 3 methods agree"}, "structures_in_PBEsol": {"surface_cell_ang": [[10.15, 0.0], [-5.07, 8.79]], "flat": {"shape": "planar", "raised_atoms": 0, "distances_between_neighbours_ang": [2.54, 2.61, 2.72, 2.85, 2.93], "each_atom's_nearest_in_the_slab_ang": ["Ta 2.67, Ta 2.73, Ta 2.87", "Ta 2.65, Ta 2.78", "Ta 2.64, Ta 2.86", "Ta 2.67, Ta 2.79, Ta 2.85"], "heights_over_the_clean_slab's_highest_atom_but_H_ang": [2.15, 2.25, 2.31, 2.19], "largest_move_of_a_slab_atom_but_H_ang": 0.07, "bader_charge_e": -0.44, "atoms'_Hirshfeld_moments_muB": [0.0, 0.0, 0.0, 0.0], "moment_of_the_cell_muB": 0.0, "work_function_eV": 3.47, "binding_within_the_cluster_lifted_off_and_frozen_eV": 15.51, "binding_of_that_frozen_cluster_to_the_slab_eV": 17.2, "distance_to_its_periodic_image_ang": 5.7, "atoms_from_its_middle_ang": ["Ta 0.57 2.31 -0.07", "Ta 1.29 -0.54 0.03", "Ta -1.22 0.51 0.08", "Ta -0.65 -2.28 -0.03"], "nearest_slab_atoms_ang": ["Ta -1.35 -0.73 -2.24", "Ta 1.13 0.79 -2.27", "Ta 1.20 3.74 -2.24", "Ta -1.34 -3.65 -2.22", "Ta 1.18 -2.18 -2.21", "Ta -1.37 2.25 -2.19", "Ta 3.72 -0.71 -2.18"]}, "heaped": {"shape": "three-dimensional", "raised_atoms": 1, "distances_between_neighbours_ang": [2.46, 2.46, 2.46, 2.97, 2.98, 2.98], "each_atom's_nearest_in_the_slab_ang": ["Ta 2.75, Ta 2.78, Ta 2.78", "Ta 4.29", "Ta 2.77, Ta 2.77, Ta 2.78", "Ta 2.77, Ta 2.77, Ta 2.78"], "heights_over_the_clean_slab's_highest_atom_but_H_ang": [2.16, 3.92, 2.16, 2.16], "largest_move_of_a_slab_atom_but_H_ang": 0.04, "bader_charge_e": -0.09, "atoms'_Hirshfeld_moments_muB": [0.0, 0.0, 0.0, 0.0], "moment_of_the_cell_muB": 0.0, "work_function_eV": 3.95, "binding_within_the_cluster_lifted_off_and_frozen_eV": 17.09, "binding_of_that_frozen_cluster_to_the_slab_eV": 14.04, "distance_to_its_periodic_image_ang": 7.7, "atoms_from_its_middle_ang": ["Ta -1.72 0.00 -0.44", "Ta -0.01 0.00 1.32", "Ta 0.86 1.49 -0.44", "Ta 0.86 -1.49 -0.44"], "nearest_slab_atoms_ang": ["Ta -3.40 0.00 -2.62", "Ta -0.85 -1.50 -2.61", "Ta -0.85 1.50 -2.61", "Ta 1.73 -2.96 -2.62", "Ta 1.73 2.96 -2.62", "Ta 1.76 0.00 -2.61"]}}, "lone_adatom": {"binding_against_the_free_atom_eV": {"PBEsol": 7.35, "r²SCAN+rVV10": 7.05, "RPBE": 6.18}, "in_PBEsol": {"each_atom's_nearest_in_the_slab_ang": ["Ta 2.65, Ta 2.65, Ta 2.66"], "heights_over_the_clean_slab's_highest_atom_but_H_ang": [1.98], "largest_move_of_a_slab_atom_but_H_ang": 0.05, "bader_charge_e": -0.17, "atoms'_Hirshfeld_moments_muB": [0.8], "moment_of_the_cell_muB": 0.9, "work_function_eV": 4.27}}, "free_atom's_unpaired_electrons": {"PBEsol": 3.0, "r²SCAN+rVV10": 3.0, "RPBE": 3.0}, "bulk_metal_cohesive_energy_eV": {"PBEsol": 8.93, "r²SCAN+rVV10": 8.3, "RPBE": 7.48}, "clean_slab_in_PBEsol": {"work_function_eV": 5.13}, "other_runs": "Those of the lone adatom, the clean slab and the other references are in this pair's record of two atoms, and each smaller cluster's in its own.", "notes_on_the_results": {"doubts": ["The program questioned the state or energy of the lone adatom in r²SCAN+rVV10 (unconfirmed_state), the flat cluster of 3 in r²SCAN+rVV10 (unconfirmed_state), the heaped cluster in r²SCAN+rVV10 (unconfirmed_state) and the clean slab in r²SCAN+rVV10 (lower_energy_magnetic_state, unconfirmed_state).", "The clean slab is magnetic in r²SCAN+rVV10, which may be an artefact, and the energies there include whatever of that magnetism the metal quenches."]}, "run_times": ["relaxations with a learned potential, and not DFT, 5 runs (88 atoms): 1 to 24 s each on one shared H100.", "search for a cluster's structures on the learned potential PET-MAD-S v1.6.0 (88 atoms): 433 s on 8 vCPUs (AMD EPYC).", "search for a cluster's structures on the learned potential PET-OMat-S v1.0.0 (88 atoms): 393 s on 8 vCPUs (AMD EPYC).", "PBEsol points of a first look at a cluster, in the DFT code, 8 runs (88 atoms): 164 to 345 s each on 8 vCPUs (AMD EPYC, Intel Xeon).", "PBEsol points of a first look at a cluster (first steps chosen on PET-OMat-S v1.0.0, corrected to them), in the DFT code, 4 runs (88 atoms): 116 to 290 s each on 8 vCPUs (AMD EPYC, Intel Xeon).", "PBEsol points of a first look at a cluster (first steps chosen on PET-MAD-S v1.6.0, corrected to them), in the DFT code, 3 runs (88 atoms): 174 to 399 s each on 8 vCPUs (Intel Xeon).", "PBEsol points that relax a cluster (first steps chosen on PET-OMat-S v1.0.0, corrected to them), in the DFT code (88 atoms): 257 s on 8 vCPUs (Intel Xeon).", "PBEsol points that relax a cluster (first steps chosen on PET-MAD-S v1.6.0, corrected to them), in the DFT code (88 atoms): 331 s on 8 vCPUs (AMD EPYC).", "PBEsol points that relax a cluster, with the search for lower states (first steps chosen on PET-OMat-S v1.0.0, corrected to them), in the DFT code (88 atoms): 1,488 s on 16 vCPUs (Intel Xeon).", "PBEsol points that relax a cluster, with the search for lower states (first steps chosen on PET-MAD-S v1.6.0, corrected to them), in the DFT code (88 atoms): 760 s on 16 vCPUs (AMD EPYC 9R45).", "r²SCAN+rVV10 points that relax a cluster, with the search for lower states (first steps chosen on PET-OMat-S v1.0.0, corrected to them), in the DFT code (88 atoms): 7,376 s on 16 vCPUs (Intel Xeon).", "RPBE points that relax a cluster, with the search for lower states (first steps chosen on PET-OMat-S v1.0.0, corrected to them), in the DFT code (88 atoms): 1,572 s on 16 vCPUs (Intel Xeon).", "PBEsol single points of a cluster lifted off its slab, with the search for lower states, in the DFT code, 2 runs (4 atoms): 136 to 155 s each on 8 vCPUs (AMD EPYC).", "r²SCAN+rVV10 points that relax a cluster, with the search for lower states (first steps chosen on PET-MAD-S v1.6.0, corrected to them), in the DFT code (88 atoms): 8,433 s on 16 vCPUs (Intel Xeon).", "RPBE points that relax a cluster, with the search for lower states (first steps chosen on PET-MAD-S v1.6.0, corrected to them), in the DFT code (88 atoms): 878 s on 16 vCPUs (AMD EPYC)."]}